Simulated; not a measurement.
{"material": "F-43m CdTe(111)B on R-3m Tl₂O(0001)", "family": "junctions of semiconductors and insulators", "design": {"substrate": "Tl2O", "film": "CdTe", "fit": 1}, "method": "One abrupt interface between two stoichiometric slabs in vacuum, at 0 K, with the film strained to the substrate. Indices are on the axes of each space group's standard setting. Each crystal was relaxed beforehand in r²SCAN+rVV10 in VASP. The learned potential PET-MAD ranked its faces and endings, and with D3 chose the arrangement, and but for magnetic metals and some other magnets set the film's thinning and inner displacements and each slab's far face, which DFT holds as they are. r²SCAN+rVV10 in our DFT code (PAW, 480 eV, dipole correction) relaxed up to 6 Å on each side of the interface, and the same atoms of each slab alone, for up to three pairs of endings. The values are those of the pair with the highest work of separation less the cost of its two cuts, which is the potential's less what the bare slabs gain in DFT. Band edges are those of the unstrained bulk crystals in HSE06, plus any spin–orbit shift from r²SCAN in VASP, lined up by the atoms' potentials in each slab's middle, and followed to the interface along any field there.", "check_against_measurements": {"summary": "The valence offsets were compared with published measurements on 103 pairs, whatever face was measured, and the conduction offsets on 40, many of them derived from measured gaps. They were 0.91 and 0.93 eV off (root mean square). Half of the valence offsets were within 0.38 eV, but 19 missed by over 1 eV, and the worst by 3.9 eV. Sorted afterwards, those with a face that is said to be made neutral by a partly filled plane, or with a warning of a field, did no better than predicting no change, and those with a gap of over 6 eV were about 1.2 eV off. The work and the dipole are unchecked. About a fifth of the library was added after this comparison: most of its magnets, ordered alloys and semimetals, every crystal of over 24 atoms, and those with Pr, Nd or a noble gas.", "properties": {"valence offset": {"bar": "missed, with a mean error in a change of 0.92 eV, against a bar of 0.35 and 1.76 for predicting no change", "least_change_taken_as_resolved": "0.95 eV"}, "conduction offset": {"bar": "missed, with a mean error in a change of 0.70 eV, against a bar of 0.35 and 1.42 for predicting no change", "least_change_taken_as_resolved": "0.95 eV"}}}, "known_limit": "Our DFT code often warns that a k-mesh, which is shifted off Γ, lacks the crystal's symmetry. For 107 bulk crystals with that warning, the HSE06 gaps were within 0.1 eV of VASP's. Its effect on the slabs is untested.", "warnings": ["Nothing tests how far the two crystals would react in time, or whether this interface could be grown. Other faces, endings or oxygen contents can give very different values."], "caution": "Some of these results are doubtful; see the notes after them.", "substrate": {"formula": "Tl2O", "space_group": "R-3m", "lattice_lengths_A": [3.512, 3.512, 38.201], "face": "(0001)", "cells_in_the_ending": 1, "outer_planes_before_relaxing": "Tl, O at 1.5 Å", "on_the_relaxed_bare_face": "each element's outermost atom lies at a depth of 0.0 Å for Tl and 1.5 Å for O", "hse06_gap_eV": 0.96, "r2scan_rvv10_gap_without_spin_orbit_coupling_eV": 0.79, "spin_orbit_coupling_included": true, "bare_ionisation_energy_eV": 5.12, "bare_electron_affinity_eV": 4.15}, "film": {"formula": "CdTe", "space_group": "F-43m", "lattice_lengths_A": [6.527, 6.527, 6.527], "face": "(111)B", "cells_in_the_ending": 4, "outer_planes_before_relaxing": "Cd, Te₄ at 2.8 Å", "on_the_relaxed_bare_face": "each element's outermost atom lies at a depth of 0.0 Å for Cd and 0.8 Å for Te", "note": "The lattice lengths are the unstrained crystal's, and the bare levels the strained film's.", "hse06_gap_eV": 1.29, "r2scan_rvv10_gap_without_spin_orbit_coupling_eV": 1.17, "spin_orbit_coupling_included": true, "bare_ionisation_energy_eV": 5.25, "bare_electron_affinity_eV": 3.96}, "fit": "4 cells of CdTe(111)B on 7 of Tl₂O(0001), with [10-1] along [41-50], in 74.8 Å² and 132 atoms; the film is strained by +0.7% and +0.7% in the plane and −0.5% along its normal", "values": {"valence_offset_eV": 0.59, "conduction_offset_eV": 0.92, "work_of_separation_J_per_m2": 0.42, "shortest_distance_across_A": 2.85, "interface_dipole_eV": 0.73, "alignment": "staggered (type II), with the lower conduction edge in Tl₂O and the higher valence edge in CdTe"}, "standard_errors": {"valence_offset_eV": 0.01, "conduction_offset_eV": 0.01, "interface_dipole_eV": 0.01, "shortest_distance_across_A": 0.01}, "definitions": {"valence_offset_eV": "The film's valence edge less the substrate's.", "conduction_offset_eV": "The film's conduction edge less the substrate's.", "work_of_separation_J_per_m2": "The energy to part the interface into two relaxed slabs, with the film still strained.", "shortest_distance_across_A": "The shortest distance between an atom of the substrate and one of the film.", "interface_dipole_eV": "How far joining raises the film's levels against the substrate's, from where a common vacuum level puts them.", "standard_errors": "Rough allowances for tied endings, a field in a slab, charge in r²SCAN's bands or a semimetal's gap on the k-mesh. They aren't statistical, and leave out the method's own error."}, "search": ["the learned potential PET-MAD, with D3's dispersion, relaxed 64 placings of 4 pairs of endings, and has a work of separation of 0.41 J/m² for this one", "Tl₂O ends, before relaxing and in one cell of its face, in Tl, O at 1.5 Å", "CdTe(111)B is made neutral by a partly filled outer plane, and ends, before relaxing and in 4 cells of its face, in Cd, Te₄ at 2.8 Å"], "other_endings": ["in the same DFT with Tl₂O ending in another arrangement of the same planes, which ranks 0.00 J/m² behind: valence offset +0.57 eV, conduction offset +0.90 eV, dipole +0.74 eV and work of separation 0.42 J/m², with a bare ionisation energy of 5.08 eV for Tl₂O and Cd–Tl nearest across (its joined cell's furthest atom, of Cd, moved 2.69 Å; less sure, for a rearranged joined cell and a rearranged bare slab)", "in the same DFT with CdTe ending in Te₃, Cd₄ at 0.9 Å, which ranks 0.32 J/m² behind: valence offset −0.87 eV, conduction offset −0.54 eV, dipole −0.03 eV and work of separation 0.22 J/m², with a bare ionisation energy of 5.96 eV for CdTe and Te–Tl nearest across (its joined cell's furthest atom, of Cd, moved 0.63 Å)", "another pair of endings ties with the first, in this ranking or in the potential's alone, so its values could have come first"], "bonding": "shortest distance across 2.85 Å (Cd–Tl, the film's atom first); contacts within 1.17 times their covalent radii and 0.7 Å of both atoms' shortest: Cd–Tl 2.7 per nm² at 2.85–2.94 Å", "structure": {"cell_A": [[-1.756, 9.126, 0.0], [-7.025, -6.084, 0.0], [0.0, 0.0, 60.48]], "symbols": "Tl O Tl Tl O Tl Tl O Tl Tl O Tl Tl O Tl Tl O Tl Tl O Tl Tl O Tl Tl O Tl Tl O Tl Tl O Tl Tl O Tl Tl O Tl Tl O Tl Tl O Tl Tl O Tl Tl O Tl Tl O Tl Tl O Tl Tl O Tl Tl O Tl Tl O Tl Tl O Tl Tl O Tl Tl O Tl Tl O Tl Tl O Tl Tl O Tl Cd Cd Cd Te Te Te Te Cd Cd Cd Cd Te Te Te Te Cd Cd Cd Cd Te Te Te Te Cd Cd Cd Cd Te Te Te Te Cd Cd Cd Cd Te Te Te Te Cd Cd Cd Cd Te Te Te Te Cd", "substrate_atoms": 84, "positions_from_the_learned_potential_A": [[-3.51, -2.03, 7.93], [-3.52, -0.0, 9.44], [-5.27, -1.01, 10.95], [-3.51, -0.0, 14.29], [-5.27, -1.01, 15.81], [-3.51, -2.03, 17.32], [-5.27, -3.04, 20.66], [-5.27, -1.01, 22.17], [-3.51, -2.03, 23.69], [-5.3, -1.03, 27.04], [-3.53, -1.96, 28.57], [-3.5, -0.03, 29.92], [-5.27, 1.01, 7.93], [-5.27, 3.04, 9.44], [-7.02, 2.03, 10.95], [-5.27, 3.04, 14.29], [-7.02, 2.03, 15.81], [-5.27, 1.01, 17.32], [-7.02, 0.0, 20.66], [-7.02, 2.03, 22.17], [-5.27, 1.01, 23.69], [-6.99, 2.01, 27.09], [-5.18, 0.89, 28.7], [-5.22, 3.03, 30.18], [-1.76, 1.01, 7.93], [-1.76, 3.04, 9.44], [-3.51, 2.03, 10.95], [-1.76, 3.04, 14.29], [-3.51, 2.03, 15.81], [-1.76, 1.01, 17.32], [-3.51, 0.0, 20.66], [-3.51, 2.03, 22.17], [-1.76, 1.01, 23.69], [-3.54, 2.02, 27.0], [-1.78, 0.98, 28.48], [-1.78, 3.06, 30.03], [-3.51, 4.05, 7.93], [-3.52, 6.08, 9.44], [-5.27, 5.07, 10.95], [-3.51, 6.08, 14.29], [-5.27, 5.07, 15.81], [-3.51, 4.06, 17.32], [-5.27, 3.04, 20.66], [-5.27, 5.07, 22.17], [-3.51, 4.06, 23.69], [-5.32, 5.08, 27.07], [-3.53, 4.08, 28.39], [-3.52, 6.04, 30.04], [-7.03, 4.05, 7.93], [-5.27, -3.05, 9.44], [-7.02, -4.06, 10.95], [-5.27, -3.04, 14.29], [-7.02, -4.06, 15.81], [-7.02, 4.06, 17.32], [-8.78, 3.04, 20.66], [-7.02, -4.06, 22.17], [-7.02, 4.06, 23.69], [-7.02, -4.05, 27.05], [-7.11, 3.95, 28.7], [-5.29, -3.04, 30.18], [-7.03, -2.03, 7.93], [-7.03, -0.0, 9.44], [-1.76, 5.07, 10.95], [-7.02, -0.0, 14.29], [-1.76, 5.07, 15.81], [-7.02, -2.03, 17.32], [-1.76, 3.04, 20.66], [-1.76, 5.07, 22.17], [-7.02, -2.03, 23.69], [-1.74, 5.09, 27.02], [-7.03, -2.03, 28.54], [-7.07, -0.01, 30.16], [-1.76, 7.09, 7.93], [-0.01, -0.0, 9.44], [-1.76, -1.01, 10.95], [-0.0, -0.0, 14.29], [-1.76, -1.01, 15.81], [-1.76, 7.1, 17.32], [-3.51, 6.08, 20.66], [-1.76, -1.01, 22.17], [-1.76, 7.1, 23.69], [-1.77, -1.03, 26.97], [-1.78, 7.22, 28.53], [-0.02, -0.0, 29.96], [-6.41, 3.58, 52.55], [-2.37, 2.19, 52.55], [-5.6, -0.6, 52.55], [-6.55, -3.34, 52.51], [-3.83, 4.53, 52.53], [-7.71, 1.16, 52.53], [-2.85, -0.52, 52.54], [-6.54, -3.35, 49.66], [-3.9, 4.27, 49.71], [-7.43, 1.21, 49.7], [-3.02, -0.32, 49.71], [-1.27, 4.76, 48.76], [-3.91, -2.84, 48.76], [-0.4, 0.2, 48.76], [-4.79, 1.72, 48.76], [-1.27, 4.76, 45.93], [-3.91, -2.85, 45.93], [-0.4, 0.2, 45.93], [-4.79, 1.72, 45.93], [-3.03, 6.79, 45.01], [-5.67, -0.82, 45.01], [-2.15, 2.23, 45.01], [-6.54, 3.75, 45.01], [-3.03, 6.79, 42.18], [-5.67, -0.82, 42.18], [-2.15, 2.22, 42.18], [-6.54, 3.74, 42.18], [-3.03, -0.31, 41.26], [-7.42, 1.21, 41.26], [-3.91, 4.25, 41.26], [-6.54, -3.35, 41.26], [-3.03, -0.31, 38.43], [-7.42, 1.21, 38.43], [-3.91, 4.25, 38.43], [-6.54, -3.35, 38.43], [-4.79, 1.71, 37.52], [-0.39, 0.2, 37.67], [-3.91, -2.85, 37.53], [-1.27, 4.76, 37.43], [-4.85, 1.72, 34.66], [-0.13, 0.26, 34.91], [-3.95, -2.86, 34.68], [-1.0, 4.79, 34.56], [-6.5, 3.77, 33.6], [-2.11, 2.17, 33.89], [-5.51, -0.79, 33.49], [-2.98, 6.87, 33.92], [-1.81, -0.09, 32.21]], "relaxed_positions_A": [[-3.51, -2.03, 7.93], [-3.52, -0.0, 9.44], [-5.27, -1.01, 10.95], [-3.51, 0.0, 14.29], [-5.27, -1.01, 15.81], [-3.51, -2.03, 17.32], [-5.27, -3.04, 20.66], [-5.27, -1.01, 22.17], [-3.51, -2.03, 23.69], [-5.3, -1.04, 27.05], [-3.53, -1.98, 28.57], [-3.52, -0.03, 29.93], [-5.27, 1.01, 7.93], [-5.27, 3.04, 9.44], [-7.02, 2.03, 10.95], [-5.27, 3.04, 14.29], [-7.02, 2.03, 15.81], [-5.27, 1.01, 17.32], [-7.02, 0.0, 20.66], [-7.02, 2.03, 22.17], [-5.27, 1.01, 23.69], [-6.99, 2.01, 27.09], [-5.18, 0.89, 28.65], [-5.21, 3.02, 30.17], [-1.76, 1.01, 7.93], [-1.76, 3.04, 9.44], [-3.51, 2.03, 10.95], [-1.76, 3.04, 14.29], [-3.51, 2.03, 15.81], [-1.76, 1.01, 17.32], [-3.51, 0.0, 20.66], [-3.51, 2.03, 22.17], [-1.76, 1.01, 23.69], [-3.53, 2.02, 27.01], [-1.77, 0.99, 28.48], [-1.78, 3.05, 30.05], [-3.51, 4.05, 7.93], [-3.52, 6.08, 9.44], [-5.27, 5.07, 10.95], [-3.51, 6.08, 14.29], [-5.27, 5.07, 15.81], [-3.51, 4.06, 17.32], [-5.27, 3.04, 20.66], [-5.27, 5.07, 22.17], [-3.51, 4.06, 23.69], [-5.3, 5.07, 27.09], [-3.52, 4.07, 28.42], [-3.51, 6.03, 30.05], [-7.03, 4.05, 7.93], [-5.27, -3.05, 9.44], [-7.02, -4.06, 10.95], [-5.27, -3.04, 14.29], [-7.02, -4.06, 15.81], [-7.02, 4.06, 17.32], [-8.78, 3.04, 20.66], [-7.02, -4.06, 22.17], [-7.02, 4.06, 23.69], [-7.01, -4.05, 27.07], [-7.09, 3.95, 28.66], [-5.28, -3.04, 30.19], [-7.03, -2.03, 7.93], [-7.03, -0.0, 9.44], [-1.76, 5.07, 10.95], [-7.02, 0.0, 14.29], [-1.76, 5.07, 15.81], [-7.02, -2.03, 17.32], [-1.76, 3.04, 20.66], [-1.76, 5.07, 22.17], [-7.02, -2.03, 23.69], [-1.73, 5.08, 27.05], [-7.01, -2.03, 28.58], [-7.07, -0.01, 30.16], [-1.76, 7.09, 7.93], [-0.01, -0.0, 9.44], [-1.76, -1.01, 10.95], [0.0, 0.0, 14.29], [-1.76, -1.01, 15.81], [-1.76, 7.1, 17.32], [-3.51, 6.08, 20.66], [-1.76, -1.01, 22.17], [-1.76, 7.1, 23.69], [-1.76, -1.03, 27.0], [-1.78, 7.2, 28.53], [0.01, -0.0, 29.99], [-6.41, 3.59, 52.53], [-2.37, 2.2, 52.53], [-5.6, -0.6, 52.53], [-6.55, -3.34, 52.5], [-3.82, 4.53, 52.52], [-7.71, 1.17, 52.52], [-2.85, -0.51, 52.52], [-6.54, -3.35, 49.64], [-3.9, 4.27, 49.69], [-7.43, 1.21, 49.69], [-3.02, -0.32, 49.69], [-1.27, 4.77, 48.74], [-3.91, -2.84, 48.74], [-0.39, 0.2, 48.74], [-4.78, 1.72, 48.74], [-1.27, 4.76, 45.91], [-3.91, -2.84, 45.91], [-0.39, 0.2, 45.91], [-4.78, 1.72, 45.91], [-3.03, 6.79, 44.99], [-5.66, -0.81, 44.99], [-2.15, 2.23, 44.99], [-6.54, 3.75, 44.99], [-3.03, 6.79, 42.16], [-5.66, -0.81, 42.16], [-2.15, 2.23, 42.16], [-6.54, 3.75, 42.16], [-3.03, -0.3, 41.24], [-7.42, 1.22, 41.24], [-3.91, 4.26, 41.24], [-6.54, -3.35, 41.24], [-3.03, -0.31, 38.41], [-7.42, 1.21, 38.41], [-3.91, 4.26, 38.41], [-6.54, -3.35, 38.41], [-4.79, 1.72, 37.48], [-0.39, 0.2, 37.64], [-3.91, -2.84, 37.49], [-1.27, 4.77, 37.4], [-4.87, 1.72, 34.65], [-0.13, 0.25, 34.89], [-3.95, -2.88, 34.66], [-0.97, 4.79, 34.56], [-6.51, 3.77, 33.55], [-2.11, 2.19, 33.86], [-5.5, -0.8, 33.46], [-2.98, 6.84, 33.87], [-1.87, -0.1, 32.25]], "largest_force_eV_per_A": 0.052}, "notes_on_the_results": {"warnings": ["CdTe's bare levels, and so the dipole, are those of its partly filled plane, and may be far from a real surface's. So may the line-up, where the crystals hardly bond.", "The joined cell has rearranged, moving an atom of Cd in CdTe by 2.7 Å, and another search could end elsewhere.", "Alone, the slab of CdTe has rearranged, moving an atom of Cd by 3.2 Å. Its bare levels are that slab's, and the work is measured against it."]}, "run_times": ["structure search with the learned potential PET-MAD and D3 (132 atoms): 282 s on 16 vCPUs (AMD EPYC).", "r²SCAN+rVV10 potentials and edges of a bulk crystal in our DFT code, 2 runs (2 to 6 atoms): 4 to 14 s each on 16 vCPUs (AMD EPYC, Intel Xeon).", "HSE06 band edges of a bulk crystal in our DFT code, 2 runs (2 to 6 atoms): 8 to 9 s each on 16 vCPUs (AMD EPYC).", "r²SCAN+rVV10 relaxation of a slab in our DFT code, 7 runs (48 to 132 atoms): 33 to 520 s each on 16 vCPUs (Intel Xeon).", "r²SCAN+rVV10 single point of a slab in our DFT code, 3 runs (132 atoms): 221 to 271 s each on 60 vCPUs (Intel Xeon).", "r²SCAN+rVV10 single point of a slab in our DFT code, 4 runs (48 to 84 atoms): 91 to 142 s each on 16 vCPUs (Intel Xeon)."]}